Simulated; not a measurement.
{"formula": "LaOF", "space_group": "P4/nmm", "property": "orbital make-up of the electronic states", "method": {"name": "r²SCAN, with Löwdin's projections of the states", "program": "our DFT code", "known_error": "In our tests on 61 crystals, our DFT code and VASP agreed within 0.05 eV on a centre and 1 point on a share nine times in ten, but another choice of orbitals often changes a share by 10 to 60% of itself, and typically moves a centre by 0.1 eV, or by 0.3 for an early metal's d and 0.7 for a metal's p."}, "notes": ["Our DFT code projects the states on free atoms' orbitals, made orthogonal by Löwdin's method, and our own script averages over energy, so counts and shares are approximate.", "A shell's centre is the mean energy of the middle 80% of its filled states, over all its element's atoms, and its marks are the means around their 10% and 90% points. Its count includes its share of the bonds, so a formally empty shell has one too.", "What a shell has below the lowest energy that is counted, as in the 2s bands of N, O and F, is left out, so its count can be short.", "Energies are from the valence-band top, and states are counted down to −12 eV. A shell may have gaps between its marks, so its centre is a mean and needn't be a level. Weight in a distant band can pull a mark far out, and the centre too.", "The shares of the highest filled and the lowest empty state are means over any states that are degenerate with them. Those within 0.3 eV can differ, since a flatter band nearby can outweigh that state.", "The rest of the states lies in shells that aren't named, such as most elements' outer s, or in no orbital, as between the atoms. Most metals' empty p shells aren't projected on, so their neighbours' counts and shares take in part of that weight.", "The d shell of La is wide enough to take in part of the neighbours' states, so its weight in the filled states can be too high.", "The f shell of La is empty in the free atom, so its count is mixed in from other states, and its weight in the filled states depends much on the projection.", "r²SCAN puts the empty f levels of La too low, so their share of the lowest empty states can be too high.", "The remaining notes are on the crystal's structure and ground state.", "The gap in r²SCAN is typically 20 to 30% too narrow, by our tests."], "values": {"filled_shells": {"La 5d": {"electrons_per_atom": 1.1, "centre_eV": -2.16, "lower_mark_eV": -4.1, "upper_mark_eV": -0.8}, "La 4f": {"electrons_per_atom": 0.2, "centre_eV": -1.17, "lower_mark_eV": -3.5, "upper_mark_eV": -0.2}, "O 2p": {"electrons_per_atom": 4.7, "centre_eV": -1.02, "lower_mark_eV": -1.7, "upper_mark_eV": -0.2}, "F 2p": {"electrons_per_atom": 5.5, "centre_eV": -3.67, "lower_mark_eV": -4.2, "upper_mark_eV": -2.8}}, "shares_within_0.3_eV_of_the_valence_band_top_percent": {"O 2p": 86, "La 4f": 4, "La 5d": 4, "F 2p": 2, "the rest": 4}, "shares_within_0.3_eV_of_the_conduction_band_bottom_percent": {"La 4f": 46, "La 5d": 43, "O 2p": 5, "F 2p": 3, "the rest": 3}, "shares_of_the_highest_filled_state_percent": {"O 2p": 87, "La 5d": 4, "La 4f": 4, "F 2p": 3, "the rest": 3}, "shares_of_the_lowest_empty_state_percent": {"La 5d": 47, "La 4f": 44, "O 2p": 5, "F 2p": 3, "the rest": 2}}, "structure": {"origin_choice": 2, "cell": {"a": 4.077, "c": 5.826}, "sites": [["La", "2c", 0.25, 0.25, 0.2156], ["O", "2a", 0.75, 0.25, 0], ["F", "2b", 0.75, 0.25, 0.5]], "relaxed_in": "r²SCAN", "starting_structure": "a guess, made by putting other elements into another crystal's structure, and relaxing or resizing it with learned potentials"}, "ground_state": {"method": "r²SCAN", "program": "our DFT code", "energy_above_hull_meV_per_atom": 0, "magnetic_order": "none"}, "notes_on_the_results": {"notes": ["The remaining notes are on the crystal's structure and ground state.", "The crystal's relaxation began in space group P2_1/c with 12 atoms in the primitive cell, and ended within 0.03 Å of the higher symmetry of space group P4/nmm."]}, "run_times": {"this_property": ["Our DFT code, r²SCAN single point with density of states (6 atoms, 180 k-points, 1,960-point k-mesh for the density of states): 11 s on 4 vCPUs (AMD EPYC)."]}}